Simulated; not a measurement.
{"formula": "Al(OH)2At·2H2O", "space_group": "C2/c", "property": "effective masses", "method": {"name": "r²SCAN+rVV10 without spin–orbit coupling or phonons, as the bare bands' conductivity masses, averaged over each edge's carriers at 300 K", "program": "The DFT code and BoltzTraP2 26.3.1"}, "notes": ["A carrier's mass is the harmonic mean over directions.", "The distance to the next band is the least at one k-point, among the states within 0.1 eV of the edge.", "Spin–orbit coupling on its heavy atoms can change the masses markedly.", "Coordinates of k are in the reciprocal axes of the conventional cell.", "The remaining notes are on the crystal's structure and ground state.", "Nearly all the compounds of At from which the hull is built are copies of like elements' compounds, so a missing competing phase is likelier than usual.", "Spin–orbit coupling, left out unless a result names it, is strong in At. In our r²SCAN tests it raised four astatides' formation energies by 0.2 eV per At atom, lowered KAtF₄'s by as much, and narrowed the astatides' gaps by up to 0.9 eV.", "The gap in r²SCAN+rVV10 is typically 20 to 30% too narrow, by our tests.", "With spin–orbit coupling a gap in r²SCAN+rVV10 is usually too narrow, so it needn't be nearer the real one than the gap without."], "caution": "Some of these results are doubtful; see the notes after them.", "values": {"electron_mass_mₑ": 0.35, "electron_masses_by_direction_mₑ": {"at 6° from [10−1]": 0.33, "at 26° from the normal to the ab plane": 0.36, "along b": 0.37}, "electron_density_of_states_mass_mₑ": 0.34, "effective_density_of_conduction_states_at_300_K_per_cm3": 5e+18, "conduction_bottom_at": "Γ", "distance_to_the_next_conduction_band_eV": 1.96, "hole_mass_mₑ": 6.2, "hole_masses_by_direction_mₑ": {"along c": 4.0, "along b": 6.1, "normal to the bc plane": 14}, "hole_density_of_states_mass_mₑ": 11, "effective_density_of_valence_states_at_300_K_per_cm3": 9.7e+20, "valence_top_at": "zone-boundary point k = (0, 1, 0)", "distance_to_the_next_valence_band_eV": 0.0}, "structure": {"cell": {"a": 9.721, "b": 13.589, "c": 5.179, "beta": 121.34}, "sites": [["Al", "4e", 0, 0.0484, 0.25], ["O", "8f", 0.119, 0.0392, 0.6668], ["O", "8f", 0.1364, 0.1588, 0.2749], ["H", "8f", 0.0894, 0.2109, 0.1211], ["H", "8f", 0.2182, 0.0719, 0.8081], ["H", "8f", 0.2412, 0.1443, 0.3007], ["At", "4e", 0, 0.6439, 0.25]], "relaxed_in": "r²SCAN+rVV10", "starting_structure": "a guess, made by putting other elements into another crystal's structure, with its cell estimated from like compounds, by learned potentials and a fit to DFT's volumes"}, "ground_state": {"method": "r²SCAN+rVV10", "program": "dft", "energy_above_hull_meV_per_atom": 0, "magnetic_order": "none"}, "notes_on_the_results": {"notes": ["With spin–orbit coupling the valence top is at Γ, so the holes' masses may differ from these."], "on_the_method": {"known_error": "We have no test on bands as narrow as its holes', whose masses depend strongly on the functional, and whose real carriers often hop as small polarons."}}, "run_times": {"this_property": ["r²SCAN+rVV10 single point with band energies, 6 runs (24 atoms, 45 k-points): from 10 s (bands at 63 k-points) to 34 s (bands at 320 k-points) on 16 vCPUs, summing to 2.4 min.", "r²SCAN+rVV10 single point with band energies (24 atoms, 45 k-points, bands at 1 k-point): 36 s on 4 vCPUs (Intel Xeon).", "BoltzTraP2, band interpolation and Boltzmann transport (24 atoms, 5 bands, 694 irreducible k-points): 26 s on 4 vCPUs (AMD EPYC).", "Together these used 42 vCPU-minutes."]}}